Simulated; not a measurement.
{"formula": "SrP7", "space_group": "P2_1/c", "property": "elastic stiffness", "method": {"name": "r²SCAN, from the stresses under strains of about 1% with the atoms relaxed, at 0 K", "program": "dft", "known_error": "In our tests of r²SCAN on semiconductors and insulators without moments, the bulk modulus was typically 6% from the measured one (167 crystals), and the shear modulus 4%, mostly too high (57)."}, "notes": ["The constants are the independent ones, in Voigt's notation, with x along a and y in the plane of a and b.", "The first three moduli are a polycrystal's, as Hill's means of Reuss's and Voigt's bounds, and they give the sound speeds and the Debye temperature. The hydrostatic bulk modulus is a single crystal's, in the limit of zero pressure. The minimum conductivity is Cahill's estimate of what vibrations alone would carry in the same solid fully disordered, at high temperature, and isn't the crystal's.", "An elastically stable crystal can still have unstable vibrations.", "The remaining notes are on the crystal's structure and ground state.", "The gap in r²SCAN is typically 20 to 30% too narrow, by our tests."], "structure": {"cell": {"a": 10.847, "b": 5.758, "c": 13.675, "beta": 124.22}, "sites": [["Sr", "4e", 0.2475, 0.1066, 0.2868], ["P", "4e", 0.0003, 0.537, 0.9199], ["P", "4e", 0.0432, 0.2033, 0.8699], ["P", "4e", 0.2125, 0.0526, 0.0433], ["P", "4e", 0.2157, 0.7053, 0.975], ["P", "4e", 0.3708, 0.5936, 0.277], ["P", "4e", 0.4119, 0.5638, 0.1378], ["P", "4e", 0.4167, 0.2163, 0.0708]], "relaxed_in": "r²SCAN", "starting_structure": "a guess, made by putting other elements into another crystal's structure, and relaxing or resizing it with learned potentials"}, "values": {"bulk_modulus_GPa": 42.3, "shear_modulus_GPa": 26.6, "young_modulus_GPa": 66.0, "poisson_ratio": 0.24, "elastically_stable": true, "elastic_constants_GPa": {"C11": 62.3, "C12": 27.4, "C13": 27.5, "C22": 125, "C23": 20.6, "C33": 61.8, "C44": 24.8, "C55": 31.8, "C66": 31.9, "C15": 6.4, "C25": 6.2, "C35": 5.3, "C46": 13.2}, "density_g_per_cm3": 2.86, "hydrostatic_bulk_modulus_GPa": 40.1, "bulk_modulus_bounds_GPa": [40.1, 44.5], "shear_modulus_bounds_GPa": [23.9, 29.3], "universal_anisotropy_index": 1.2, "bulk_over_shear_modulus": 1.59, "young_moduli_along_x_y_z_GPa": [46.9, 112, 48.9], "linear_compressibilities_along_x_y_z_per_TPa": [9.9, 4.27, 10.7], "longitudinal_sound_speed_km_per_s": 5.21, "transverse_sound_speed_km_per_s": 3.05, "mean_sound_speed_km_per_s": 3.38, "debye_temperature_K": 359, "minimum_lattice_thermal_conductivity_W_per_m_K": 0.8}, "ground_state": {"method": "r²SCAN", "program": "dft", "energy_above_hull_meV_per_atom": 0, "magnetic_order": "none"}, "run_times": {"this_property": ["r²SCAN relaxation in a fixed cell for the elastic constants, 9 runs (32 atoms, 32 k-points): from 18 s (3 steps) to 48 s (6 steps) on 16 vCPUs (AMD EPYC), summing to 4.8 min."]}}